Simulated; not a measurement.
{"formula": "Ce2Ni3AuSn4", "space_group": "P-4m2", "property": "magnetic ground state among collinear orders", "method": {"name": "r²SCAN", "program": "dft", "known_error": "On compounds of Ce, Yb and the actinides in our tests, it told rightly whether a magnet has a net moment or is an antiferromagnet in 29 of 41, and gave moments to 30 of 43 that have no magnetic order. Its competing phases and elements may have used any of our builds. Put on one zero, their energies agreed within 0.13 meV per atom in nine of ten, but about one magnetic run in fifty ended in another state."}, "notes": ["The moments are spins alone, and a site's is that within a sphere whose radius is about 0.4 of its atom's shortest bond.", "The values with spin–orbit coupling rest on a further run, with no atom moved and the spins started along c. All the others leave it out. A small change in Ce's spin doesn't show that the coupling matters little.", "r²SCAN leaves the 4f electron of trivalent Ce at the Fermi level, which can make an insulator a metal. A partly filled 4f shell has several states in r²SCAN, and a calculation can end in one that is up to 0.1 eV per atom above the lowest.", "r²SCAN can give a metal moments that are too large, or that the real one lacks, and can choose the wrong order.", "The moment on Ce is the spin alone, without the orbital moment, which opposes the spin and is usually larger."], "caution": "Some of these results are doubtful; see the notes after them.", "values": {"magnetic_order": "antiferromagnetic", "kind_of_order_is_decided_in_this_method": true, "net_moment_μB_per_formula_unit": 0.0, "site_moments_μB": {"Ce": [1.0, -1.0]}, "with_spin_orbit": {"sizes_of_spin_moments_μB": {"Ce": 0.98}}, "without_it_on_the_same_k_points": {"sizes_of_spin_moments_μB": {"Ce": 1.0}}, "list_of_orders": [{"order": "the ground state's order (spins opposed in all of the Ce–Ce pairs at 4.49 Å, half at 6.03 Å and half at 6.09 Å)", "energy_meV_per_magnetic_atom": -9.6}, {"order": "spins opposed in half of the Ce–Ce pairs at 4.49 Å, half at 6.03 Å and half at 6.09 Å", "energy_meV_per_magnetic_atom": -2.9}, {"order": "spins opposed in none of the Ce–Ce pairs at 4.49 Å, all at 6.03 Å and all at 6.09 Å", "energy_meV_per_magnetic_atom": -1.9}, {"order": "spins opposed in none of the Ce–Ce pairs at 4.49 Å, none at 6.03 Å and all at 6.09 Å", "energy_meV_per_magnetic_atom": -1.1}, {"order": "parallel spins", "energy_meV_per_magnetic_atom": 0}]}, "structure": {"cell": {"a": 4.49, "c": 10.326}, "sites": [["Ce", "2g", 0, 0.5, 0.2484], ["Ni", "1a", 0, 0, 0], ["Ni", "2g", 0, 0.5, 0.619], ["Au", "1b", 0.5, 0.5, 0], ["Sn", "1c", 0.5, 0.5, 0.5], ["Sn", "1d", 0, 0, 0.5], ["Sn", "2g", 0, 0.5, 0.8591]], "relaxed_in": "r²SCAN", "starting_structure": "a guess, made by putting other elements into a known structure and scaling its cell"}, "ground_state": {"method": "r²SCAN", "program": "dft", "energy_above_hull_meV_per_atom": 30}, "notes_on_the_results": {"notes": ["By their coarse meshes of k-points, the list's energies can be several meV off.", "Spins are opposed in all of the Ce–Ce pairs at 4.49 Å and in half at 6.03 Å. The spins form alternating (110) layers, 3.2 Å apart.", "This is the lowest state found from eight collinear starts. The list's distances and energies, per Ce, are from rougher runs with fewer k-points, on the structure relaxed from parallel spins. With the full k-points, and relaxed only where that promised a gain, this state lies 10.1 meV per Ce below parallel spins. Relaxing this order promised next to no gain, so its structure is the one to which the parallel start relaxed. The list leaves out further states, from −0.3 up."]}}